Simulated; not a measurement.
{"formula": "P2TeO7", "space_group": "P-1", "property": "effective masses", "method": {"name": "r²SCAN without spin–orbit coupling or phonons, as the bare bands' conductivity masses, averaged over each edge's carriers at 300 K", "program": "The DFT code and BoltzTraP2 26.3.1", "known_error": "We have no test on bands as narrow as its holes', whose masses depend strongly on the functional, and whose real carriers often hop as small polarons, while in our tests the electrons' masses of 12 semiconductors were 8% off HSE06's."}, "notes": ["A carrier's mass is the harmonic mean over directions.", "The distance to the next band is the least at one k-point, among the states within 0.1 eV of the edge.", "Spin–orbit coupling on its heavy atoms can change the masses markedly.", "Coordinates of k are in the reciprocal axes of the conventional cell.", "The remaining notes are on the crystal's structure and ground state.", "The gap in r²SCAN is typically 20 to 30% too narrow, by our tests.", "With spin–orbit coupling a gap in r²SCAN is usually too narrow, so it needn't be nearer the real one than the gap without."], "caution": "The crystal's structure or ground state is in some doubt; see the notes after the results.", "structure": {"cell": {"a": 4.981, "b": 6.706, "c": 8.3, "alpha": 79.11, "beta": 90.04, "gamma": 94.66}, "sites": [["P", "2i", 0.2577, 0.1721, 0.1196], ["P", "2i", 0.1944, 0.4915, 0.2999], ["Te", "2i", 0.2673, 0.1612, 0.7282], ["O", "2i", 0.0906, 0.3243, 0.4332], ["O", "2i", 0.04, 0.8917, 0.8764], ["O", "2i", -0.0105, 0.6368, 0.2163], ["O", "2i", 0.2996, 0.3997, 0.147], ["O", "2i", 0.3922, 0.1876, 0.9486], ["O", "2i", 0.412, 1.038, 0.2496], ["O", "2i", 0.4466, 0.6158, 0.3477]], "relaxed_in": "r²SCAN", "starting_structure": "a guess, made by putting other elements into another crystal's structure, and relaxing or resizing it with learned potentials"}, "values": {"electron_mass_mₑ": 1.3, "electron_masses_by_direction_mₑ": {"at 3° from c": 0.74, "at 16° from [1−10]": 1.2, "at 24° from the normal to the bc plane": 5.1}, "electron_mass_within_layers_mₑ": 1.9, "electron_density_of_states_mass_mₑ": 1.7, "effective_density_of_conduction_states_at_300_K_per_cm3": 5.6e+19, "conduction_bottom_at": "zone-boundary point k = (0, 0.5, 0.5)", "distance_to_the_next_conduction_band_eV": 0.37, "hole_mass_mₑ": 3.6, "hole_masses_by_direction_mₑ": {"at 8° from [1−11]": 1.6, "at 22° from the normal to the bc plane": 6.8, "at 19° from [011]": 16}, "hole_mass_within_layers_mₑ": 5.0, "hole_density_of_states_mass_mₑ": 4.4, "effective_density_of_valence_states_at_300_K_per_cm3": 2.3e+20, "valence_top_at": "zone-boundary point k = (0, 0, 0.5)", "distance_to_the_next_valence_band_eV": 0.13}, "ground_state": {"method": "r²SCAN", "program": "dft", "energy_above_hull_meV_per_atom": 0, "magnetic_order": "none"}, "notes_on_the_results": {"notes": ["The remaining notes are on the crystal's structure and ground state.", "The crystal's relaxation moved far from the starting structure."]}, "run_times": {"this_property": ["r²SCAN single point with band energies, 5 runs (20 atoms, 36 k-points): from 12 s (bands at 101 k-points) to 20 s (bands at 320 k-points) on 16 vCPUs (AMD EPYC), summing to 76 s.", "BoltzTraP2, band interpolation and Boltzmann transport (20 atoms, 4 bands, 615 irreducible k-points): 8 s on 4 vCPUs (AMD EPYC).", "Together these used 21 vCPU-minutes."]}}